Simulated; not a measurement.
{"material": "Pm-3m MgAu(111) on P-3m1 Pr₂O₂S(0001)", "family": "metals on semiconductors and insulators", "design": {"substrate": "Pr2O2S", "film": "MgAu", "fit": 1}, "method": "One abrupt interface between two stoichiometric slabs in vacuum, at 0 K, with the film strained to the substrate. Indices are on the axes of each space group's standard setting. Each crystal was relaxed beforehand in r²SCAN+rVV10 in VASP. The learned potential PET-MAD ranked its faces and endings, and with D3 chose the arrangement, and but for magnetic metals and some other magnets set the film's thinning and inner displacements and each slab's far face, which DFT holds as they are. r²SCAN+rVV10 in our DFT code (PAW, 480 eV, dipole correction) relaxed up to 6 Å on each side of the interface, and the same atoms of each slab alone, for up to three pairs of endings. The values are those of the pair with the highest work of separation less the cost of its two cuts, which is the potential's less what the bare slabs gain in DFT. Band edges are those of the unstrained bulk crystals in HSE06, plus any spin–orbit shift from r²SCAN in VASP, lined up by the atoms' potentials in each slab's middle, and followed to the interface along any field there.", "check_against_measurements": {"summary": "The barriers were compared with published measurements on 249 pairs, whatever face was measured and with a pair's two barriers related by its measured gap, and were 0.45 eV off for electrons and 0.53 for holes (root mean square), with the largest misses on wide gaps. Their differences between two substrates under one metal beat predicting none, though for electrons only narrowly without the gaps of over 5 eV, but those between two metals on one substrate didn't: they were 0.44 eV off against 0.38, though 70% of those measured at 0.2 eV or more had the right sign. The works were compared with those of 62 pairs, mostly from liquid drops on ceramics or glass and then raised by 28% (the median by which the solid metals' calculated surface energies exceed their liquids' measured surface tensions), and were 0.76 J/m² too high on average, most of all on nitrides, SiC and diamond, and their differences were worse than predicting none (1.04 against 0.54 J/m²). The dipole is unchecked. Where two metals' barriers were calculated to differ by 0.65 eV or more, the measured difference was typically a third of that, so a ranking of metals is the calculation's, and may not hold in real contacts. The 25 electron barriers that were calculated at 0.6 eV or less, with 1.5 eV or more for holes, were 0.5 eV too low on average. About a fifth of the library was added after this comparison: most of its magnets, ordered alloys and semimetals, every crystal of over 24 atoms, and those with Pr, Nd or a noble gas. Eleven electron barriers with those metals, seven of them Cr's, were then 0.77 eV off, or 0.43 without Cr on BN, which was 2.2 eV too low. Three more were stopped unfinished.", "properties": {"electron barrier": {"bar": "missed, with an error in a change of substrate of 0.63 eV, against a bar of 0.40 and 1.31 for predicting no change", "least_change_taken_as_resolved": "0.65 eV"}, "hole barrier": {"bar": "missed, with an error in a change of substrate of 0.80 eV, against a bar of 0.40 and 1.71 for predicting no change", "least_change_taken_as_resolved": "0.8 eV"}}, "failed": {"a barrier's change between two metals on one substrate": "an error of 0.44 eV, against a bar of 0.40 and 0.38 for predicting no change", "work of separation": "an error in a change of 1.04 J/m², against a bar of 0.45 and 0.54 for predicting no change"}}, "known_limit": "Against measurements of liquid metals on crystals with a gap, this method's works of separation did worse than predicting no change. They are those of ideal, clean faces, and can be many times the measured ones, above all on diamond, SiC and nitrides.", "warnings": ["The 4f electrons of Pr are held in the core, as for a trivalent atom, by pslibrary's PAW files with an added f projector that was set by agreement with VASP.", "In real Pr₂O₂S, 4f levels can lie inside this gap, which may then be narrower by over 1 eV, with a higher valence edge, and neither code has them.", "Nothing tests how far the two crystals would react in time, or whether this interface could be grown. Other faces, endings or oxygen contents can give very different values."], "substrate": {"formula": "Pr2O2S", "space_group": "P-3m1", "lattice_lengths_A": [3.997, 3.997, 6.865], "face": "(0001)", "cells_in_the_ending": 1, "outer_planes_before_relaxing": "O, Pr at 0.6 Å, S at 2.5 Å", "on_the_relaxed_bare_face": "each element's outermost atom lies at a depth of 0.0 Å for O, 0.6 Å for Pr and 2.5 Å for S", "hse06_gap_eV": 3.88, "r2scan_rvv10_gap_without_spin_orbit_coupling_eV": 3.16, "spin_orbit_coupling_included": true, "bare_ionisation_energy_eV": 5.63, "bare_electron_affinity_eV": 1.76}, "film": {"formula": "MgAu", "space_group": "Pm-3m", "lattice_lengths_A": [3.253, 3.253, 3.253], "face": "(111)", "cells_in_the_ending": 1, "outer_planes_before_relaxing": "Mg, Au at 0.9 Å, Mg at 1.9 Å, Au at 2.8 Å", "on_the_relaxed_bare_face": "each element's outermost atom lies at a depth of 0.0 Å for Mg and 0.8 Å for Au", "note": "The lattice lengths are the unstrained crystal's, and the bare levels the strained film's.", "bare_work_function_eV": 3.57}, "fit": "3 cells of MgAu(111) on 4 of Pr₂O₂S(0001), with [11-2] along [11-20], in 55.3 Å² and 102 atoms; the film is strained by +0.3% and +0.3% in the plane and +0.1% along its normal", "values": {"electron_barrier_eV": 1.04, "hole_barrier_eV": 2.84, "work_of_separation_J_per_m2": 0.99, "shortest_distance_across_A": 2.03, "interface_dipole_eV": 0.77}, "standard_errors": {}, "definitions": {"electron_barrier_eV": "The substrate's conduction edge less the Fermi level.", "hole_barrier_eV": "The Fermi level less the substrate's valence edge.", "work_of_separation_J_per_m2": "The energy to part the interface into two relaxed slabs, with the film still strained.", "shortest_distance_across_A": "The shortest distance between an atom of the substrate and one of the film.", "interface_dipole_eV": "How far joining raises the film's levels against the substrate's, from where a common vacuum level puts them."}, "search": ["the learned potential PET-MAD, with D3's dispersion, relaxed 32 placings of 2 pairs of endings, and has a work of separation of 1.14 J/m² for this one", "Pr₂O₂S ends, before relaxing and in one cell of its face, in O, Pr at 0.6 Å, S at 2.5 Å", "MgAu ends, before relaxing and in one cell of its face, in Mg, Au at 0.9 Å, Mg at 1.9 Å, Au at 2.8 Å", "the potential has no spin, and was given La in place of Pr"], "other_endings": ["in the same DFT with MgAu ending in Au, Mg at 0.9 Å, Au at 1.9 Å, Mg at 2.8 Å, which ranks 0.12 J/m² behind: electron barrier 1.50 eV, hole barrier 2.37 eV, dipole +1.10 eV and work of separation 0.87 J/m², with a bare work function of 4.36 eV for MgAu and Mg–O nearest across (its joined cell's furthest atom, of Mg, moved 0.78 Å)"], "bonding": "shortest distance across 2.03 Å (Mg–O, the film's atom first); contacts within 1.17 times their covalent radii and 0.7 Å of both atoms' shortest: Mg–O 5.4 per nm² at 2.03 Å, Au–Pr 5.4 per nm² at 3.43–3.44 Å", "structure": {"cell_A": [[7.994, 0.0, 0.0], [-3.997, 6.923, 0.0], [0.0, 0.0, 46.08]], "symbols": "O Pr S Pr O O Pr S Pr O O Pr S Pr O O Pr S Pr O O Pr S Pr O O Pr S Pr O O Pr S Pr O O Pr S Pr O O Pr S Pr O O Pr S Pr O O Pr S Pr O O Pr S Pr O Au Mg Au Mg Au Mg Au Mg Au Mg Au Mg Au Mg Au Mg Au Mg Au Mg Au Mg Au Mg Au Mg Au Mg Au Mg Au Mg Au Mg Au Mg Au Mg Au Mg Au Mg", "substrate_atoms": 60, "positions_from_the_learned_potential_A": [[-0.0, 2.3, 6.64], [1.99, 1.15, 7.22], [7.99, 0.0, 9.2], [-0.01, 2.31, 11.17], [2.0, 1.15, 11.82], [-0.0, 2.31, 13.6], [2.0, 1.15, 14.22], [0.0, 0.0, 16.14], [-0.0, 2.31, 18.07], [2.0, 1.15, 18.69], [-0.0, 2.31, 20.46], [1.99, 1.15, 21.09], [4.0, 6.89, 23.06], [0.06, 2.1, 25.03], [2.42, 1.07, 25.75], [-2.0, 5.77, 6.64], [-0.01, 4.61, 7.22], [5.99, 3.46, 9.2], [-2.0, 5.77, 11.17], [-0.0, 4.62, 11.82], [-2.0, 5.77, 13.6], [-0.0, 4.62, 14.22], [-2.0, 3.46, 16.14], [-2.0, 5.77, 18.07], [-0.0, 4.62, 18.69], [-2.0, 5.77, 20.46], [0.0, 4.62, 21.09], [-1.97, 3.49, 23.06], [-2.0, 5.77, 25.0], [-0.28, 4.3, 25.75], [3.99, 2.3, 6.64], [5.99, 1.15, 7.22], [3.99, 0.0, 9.2], [3.99, 2.31, 11.17], [6.0, 1.15, 11.82], [4.0, 2.31, 13.6], [6.0, 1.15, 14.22], [4.0, -0.0, 16.14], [4.0, 2.31, 18.07], [6.0, 1.15, 18.69], [4.0, 2.31, 20.46], [5.99, 1.15, 21.09], [3.96, 0.01, 23.06], [4.14, 2.48, 25.04], [6.0, 1.15, 25.42], [1.99, 5.77, 6.64], [3.99, 4.61, 7.22], [1.99, 3.46, 9.2], [1.99, 5.77, 11.17], [4.0, 4.62, 11.82], [2.0, 5.77, 13.6], [4.0, 4.62, 14.22], [2.0, 3.46, 16.14], [2.0, 5.77, 18.07], [4.0, 4.62, 18.69], [2.0, 5.77, 20.46], [4.0, 4.61, 21.09], [2.0, 3.46, 23.17], [1.78, 5.82, 25.04], [3.85, 5.01, 25.75], [4.68, 3.46, 39.44], [-0.65, 3.46, 38.83], [6.01, 1.16, 37.98], [4.68, 3.46, 36.85], [-0.65, 3.46, 35.97], [6.01, 1.15, 35.08], [4.68, 3.46, 34.11], [-0.65, 3.46, 33.17], [6.01, 1.15, 32.19], [4.68, 3.48, 31.29], [-0.64, 3.44, 30.39], [6.01, 1.15, 29.37], [4.66, 3.24, 28.42], [-0.68, 3.83, 27.65], [0.68, 5.77, 39.44], [3.34, 5.77, 38.83], [2.01, 3.46, 37.98], [0.68, 5.77, 36.85], [3.35, 5.77, 35.97], [2.01, 3.46, 35.08], [0.68, 5.77, 34.11], [3.34, 5.77, 33.17], [2.01, 3.46, 32.21], [0.66, 5.76, 31.29], [3.32, 5.77, 30.39], [2.01, 3.46, 29.38], [0.87, 5.87, 28.43], [3.66, 5.59, 27.65], [0.68, 1.15, 39.44], [3.34, 1.16, 38.83], [-1.99, 5.77, 37.98], [0.68, 1.15, 36.85], [3.35, 1.15, 35.97], [-1.98, 5.77, 35.08], [0.68, 1.15, 34.11], [3.34, 1.15, 33.17], [-1.98, 5.77, 32.27], [0.69, 1.14, 31.29], [3.36, 1.16, 30.39], [-1.99, 5.77, 29.5], [0.49, 1.27, 28.42], [3.03, 0.95, 27.65]], "relaxed_positions_A": [[-0.0, 2.3, 6.64], [1.99, 1.15, 7.22], [7.99, 0.0, 9.2], [-0.01, 2.31, 11.17], [2.0, 1.15, 11.82], [0.0, 2.31, 13.6], [2.0, 1.15, 14.22], [0.0, 0.0, 16.14], [0.0, 2.31, 18.07], [2.0, 1.15, 18.69], [0.0, 2.31, 20.46], [2.0, 1.15, 21.09], [4.02, 6.9, 22.99], [0.09, 2.09, 25.0], [2.41, 1.07, 25.64], [-2.0, 5.77, 6.64], [-0.01, 4.61, 7.22], [5.99, 3.46, 9.2], [-2.0, 5.77, 11.17], [0.0, 4.62, 11.82], [-2.0, 5.77, 13.6], [0.0, 4.62, 14.22], [-2.0, 3.46, 16.14], [-2.0, 5.77, 18.07], [0.0, 4.62, 18.69], [-2.0, 5.77, 20.46], [0.0, 4.62, 21.09], [-1.98, 3.49, 22.99], [-2.0, 5.77, 24.91], [-0.27, 4.31, 25.64], [3.99, 2.3, 6.64], [5.99, 1.15, 7.22], [3.99, 0.0, 9.2], [3.99, 2.31, 11.17], [6.0, 1.15, 11.82], [4.0, 2.31, 13.6], [6.0, 1.15, 14.22], [4.0, 0.0, 16.14], [4.0, 2.31, 18.07], [6.0, 1.15, 18.69], [4.0, 2.31, 20.46], [5.99, 1.15, 21.09], [3.96, -0.0, 22.99], [4.15, 2.5, 24.99], [6.0, 1.16, 25.33], [1.99, 5.77, 6.64], [3.99, 4.61, 7.22], [1.99, 3.46, 9.2], [1.99, 5.77, 11.17], [4.0, 4.62, 11.82], [2.0, 5.77, 13.6], [4.0, 4.62, 14.22], [2.0, 3.46, 16.14], [2.0, 5.77, 18.07], [4.0, 4.62, 18.69], [2.0, 5.77, 20.46], [4.0, 4.61, 21.09], [2.0, 3.46, 23.09], [1.76, 5.81, 25.0], [3.86, 5.01, 25.63], [4.65, 3.43, 39.4], [-0.68, 3.43, 38.79], [5.99, 1.12, 37.94], [4.65, 3.43, 36.8], [-0.67, 3.43, 35.93], [5.99, 1.12, 35.04], [4.65, 3.42, 34.06], [-0.68, 3.42, 33.12], [6.01, 1.15, 32.11], [4.66, 3.46, 31.23], [-0.67, 3.41, 30.32], [6.0, 1.14, 29.29], [4.66, 3.21, 28.31], [-0.67, 3.84, 27.57], [0.66, 5.73, 39.4], [3.32, 5.74, 38.79], [1.99, 3.43, 37.94], [0.66, 5.74, 36.8], [3.32, 5.73, 35.93], [1.99, 3.43, 35.04], [0.66, 5.73, 34.06], [3.32, 5.73, 33.12], [2.01, 3.45, 32.11], [0.64, 5.73, 31.23], [3.31, 5.75, 30.32], [2.0, 3.45, 29.27], [0.88, 5.87, 28.33], [3.66, 5.58, 27.57], [0.66, 1.12, 39.4], [3.32, 1.12, 38.79], [-2.01, 5.74, 37.94], [0.66, 1.12, 36.8], [3.32, 1.12, 35.93], [-2.01, 5.73, 35.04], [0.66, 1.12, 34.06], [3.32, 1.12, 33.12], [-1.99, 5.76, 32.2], [0.68, 1.12, 31.23], [3.36, 1.15, 30.31], [-1.99, 5.77, 29.44], [0.46, 1.28, 28.31], [3.01, 0.96, 27.57]], "largest_force_eV_per_A": 0.011}, "run_times": ["structure search with the learned potential PET-MAD and D3 (102 atoms): 116 s on 16 vCPUs (Intel Xeon).", "r²SCAN+rVV10 potentials and edges of a bulk crystal in our DFT code (5 atoms): 5 s on 16 vCPUs (AMD EPYC).", "HSE06 band edges of a bulk crystal in our DFT code (5 atoms): 16 s on 16 vCPUs (AMD EPYC).", "r²SCAN+rVV10 relaxation of a slab in our DFT code, 5 runs (42 to 102 atoms): 24 to 263 s each on 16 vCPUs (AMD EPYC).", "r²SCAN+rVV10 single point of a slab in our DFT code, 5 runs (42 to 102 atoms): 60 to 524 s each on 16 vCPUs (AMD EPYC)."]}